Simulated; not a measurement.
{"property": "segregation of a dopant, solute or vacancy to a planar fault", "host": "GaSb", "host_structure": "zinc-blende", "fault": "antiphase boundary on (1 1 0)", "guest": "Ca on a site of Ga, at a charge of −1", "series": ["Guests on sites of Ga at the antiphase boundary on (1 1 0) in zinc-blende GaSb"], "definition": "A segregation energy is that of the cell with the guest at a site, less that with it at the reference, 7.6 Å from the fault's middle. A negative one means that the fault binds the guest. The two elements change places across the boundary, so that as built like atoms bond, as many of each. The cell has a uniform background of opposite charge, and no free carriers. The record is for this charge alone, which needn't be the stable one.", "method": "r²SCAN in VASP 6.6.1, with plane waves and PAW, in a fixed periodic cell of 128 sites, in which the faults lie 17 Å apart and the guest 10.6 Å from its images. The learned potential PET-MAD, which knows no charge, relaxed 16 starts, with the guest or its neighbours pushed off each site. r²SCAN relaxed every atom, from each ideal site and from a form off it, shaken and without symmetry. It took the PAW files Sb_GW, Ga and Ca_sv, and our own optimiser moved the atoms. Any Bader charges are critic2's, on VASP's grid, and any moments are within the PAW spheres. The plane waves had a cutoff of 350 eV, with Gaussian smearing of 0.01 eV, and energies are taken to zero width. The k-mesh was 2×2×1, shifted off Γ. Each final structure was run with and without spin, unless it had closed shells and a gap of over 0.4 eV, and the lower state kept. HSE06 and PBEsol repeated the main sites as single points on r²SCAN's structures, at 350 and 350 eV. The structures were scaled by 0.999 for PBEsol, which brings the pure host to that functional's own volume. HSE06 began from r²SCAN's spin, at the one k-point (¼, ¼, ¼) and with a coarser grid for the orbitals, and its energies add r²SCAN's change from those to its own mesh and grid. There is no spin–orbit coupling, and no vibration or temperature. Neighbours are listed out to 3.24 Å, or to 1.22 times the nearest one's distance if that is more. The clean fault's and the perfect crystal's values are from smaller cells, with their own meshes and cutoffs. VASP's warning BRMIX is harmless where it comes from starting a charged cell with neutral atoms' densities.", "known_errors": "No segregation energy has been checked against a measurement. Wider or longer cells moved ten guests' energies by 0.003 eV (3%) on average, and at most by 0.019. A search with about three times the starts, and harder shakes, changed one of 32 cases drawn at random by over 0.01 eV: an interstitial H, by 0.08. None of those guests had a lone pair. Any checks and tests that are quoted were made in another program, our DFT code, on like cells. On 33 cases in semiconductors, the two programs' segregation energies differed on average by 0.005 eV (2%) in r²SCAN and 0.004 (2%) in HSE06, and at most by 0.04 of 1.5 eV.", "doubts": ["Some of these results are doubtful; see the notes after them."], "segregation_energy_on_the_site_nearest_the_fault's_middle_eV": {"r2SCAN": 0.5, "HSE06": 0.635, "PBEsol": 0.187}, "agreement": "The methods agree on the sign. They span 0.448, or 102% of their mean size.", "lowest_site_near_the_fault": {"height_ang": -3.27, "segregation_energy_eV": {"r2SCAN": -0.068, "HSE06": -0.068, "PBEsol": -0.064}}, "sites": [{"height_ang": -0.99, "segregation_energy_eV": {"r2SCAN": 0.5, "HSE06": 0.635, "PBEsol": 0.187}, "r2SCAN": {"without_the_guest": {"neighbours_ang": "1 Ga at 2.433, 3 Sb at 2.671"}, "neighbours_ang": "1 Ga at 2.809, 2 Sb at 2.949, 1 Sb at 3.020, 2 Sb at 3.085, 2 Ga at 3.423", "move_off_the_site_ang": 2.03, "bader_charge_e": 1.3, "gap_on_a_mesh_that_misses_the_band_edges_eV": 0.85}}, {"height_ang": -3.27, "segregation_energy_eV": {"r2SCAN": -0.068, "HSE06": -0.068, "PBEsol": -0.064}, "r2SCAN": {"without_the_guest": {"neighbours_ang": "2 Sb at 2.652, 1 Sb at 2.658, 1 Sb at 2.670"}, "neighbours_ang": "2 Sb at 2.950, 1 Sb at 2.959, 1 Sb at 2.966", "move_off_the_site_ang": 0.1, "bader_charge_e": 1.4, "gap_on_a_mesh_that_misses_the_band_edges_eV": 1.02}}, {"height_ang": -5.43, "segregation_energy_eV": {"r2SCAN": 0.016}, "r2SCAN": {"without_the_guest": {"neighbours_ang": "4 Sb at 2.655"}, "neighbours_ang": "1 Sb at 2.943, 3 Sb at 2.955", "move_off_the_site_ang": 0.14, "bader_charge_e": 1.4, "gap_on_a_mesh_that_misses_the_band_edges_eV": 1.02}}, {"height_ang": -7.59, "role": "the reference", "stands_at_eV": 0.0, "r2SCAN": {"without_the_guest": {"neighbours_ang": "4 Sb at 2.656"}, "neighbours_ang": "1 Sb at 2.947, 1 Sb at 2.952, 2 Sb at 2.959", "move_off_the_site_ang": 0.17, "bader_charge_e": 1.4, "gap_on_a_mesh_that_misses_the_band_edges_eV": 1.1}}], "clean_fault_r2SCAN": {"energy_mJ_per_m2": 201, "expansion_along_the_normal_ang": 0.016, "volume_for_each_site_ang3": 28.86}, "perfect_crystal_r2SCAN": {"space_group": "F-43m (216)", "unstrained_cell_to_which_the_indices_refer": {"a_ang": 6.133, "b_ang": 6.133, "c_ang": 6.133, "alpha": 90.0, "beta": 90.0, "gamma": 90.0}, "bulk_modulus_at_fixed_shape_and_sites_GPa": 54, "unstrained_gap_on_its_own_denser_mesh_eV": 0.44}, "structures_r2SCAN": {"about": "The atoms are those nearest the guest, in Å from it, with z along the fault's normal.", "cell_ang": [[8.673, -6.133, 0.0], [8.673, 6.133, 0.0], [0.0, 0.0, 34.724]], "at_a_height_of_-0.99_ang": ["Ca 0.000 0.000 0.000", "Ga 0.003 -2.809 -0.001", "Sb 2.245 0.330 -1.883", "Sb -2.245 0.330 -1.883", "Sb 0.001 -1.416 2.668", "Sb 2.313 1.973 0.525", "Sb -2.312 1.974 0.525", "Ga -2.134 0.258 2.663", "Ga 2.135 0.259 2.663", "Ga 0.001 3.436 0.337", "Sb 0.001 -2.478 -3.564", "Ga 4.355 -1.225 -1.671", "Ga -4.354 -1.224 -1.671", "Sb -2.152 -4.321 0.548", "Sb 2.154 -4.323 0.549"], "at_the_reference": ["Ca 0.000 0.000 0.000", "Sb -0.001 -1.631 2.455", "Sb -0.002 -1.527 -2.527", "Sb -2.315 1.840 -0.117", "Sb 2.313 1.841 -0.116", "Ga 2.208 -2.991 2.136", "Ga -2.211 -2.991 2.136", "Ga -0.001 0.193 4.322", "Ga 2.177 -2.959 -2.345", "Ga -2.180 -2.960 -2.345", "Ga 4.364 0.218 -0.107", "Ga -4.366 0.217 -0.108", "Ga -2.233 3.281 2.065", "Ga 2.233 3.282 2.067", "Ga 0.000 0.134 -4.537", "Ga 2.226 3.286 -2.294", "Ga -2.228 3.286 -2.295"]}, "notes_on_the_results": {"doubts": ["An atom moved by 2.0 Å, so a defect has left the site by which it's listed."]}, "run_times": ["r²SCAN relaxation of the perfect crystal, in VASP (2 atoms): 129 s on 16 vCPUs (AMD EPYC).", "a search of a boundary's structures on the learned potential PET-MAD (32 atoms): 47 s on 16 vCPUs (AMD EPYC).", "r²SCAN relaxation of a fault, with single points of it and of the perfect crystal, in VASP (32 atoms): 2,581 s on 32 vCPUs (AMD EPYC).", "a search of a guest's sites and forms on the learned potential PET-MAD (128 atoms): 60 s on 16 vCPUs (Intel Xeon).", "r²SCAN runs of the wide cell without a guest, in VASP, 2 runs (128 atoms): 567 to 2,312 s each on 32 vCPUs (AMD EPYC).", "r²SCAN relaxation and single point of a guest at one site, in VASP, 8 runs (128 atoms): 1,031 to 4,627 s each on 32 vCPUs (AMD EPYC, Intel Xeon).", "HSE06 single points on r²SCAN's structures, in VASP, 3 runs (128 atoms): 987 to 1,136 s each on 32 vCPUs (AMD EPYC).", "PBEsol search for the perfect crystal's volume, in VASP (2 atoms): 32 s on 16 vCPUs (AMD EPYC).", "PBEsol single points on r²SCAN's structures, in VASP, 3 runs (128 atoms): 161 to 191 s each on 32 vCPUs (AMD EPYC)."]}